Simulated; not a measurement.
{"material": "amorphous Si₆₃La₃₇ oxide", "family": "silicate, aluminate and oxynitride glasses", "design": {"Al": 0, "Mg": 0, "Sr": 0, "La": 37, "Y": 0, "Sc": 0, "Ta": 0, "Ti": 0, "nitrogen": 0}, "nominal_atomic_percent": {"Si": 22.38, "La": 13.14, "O": 64.48}, "method": "One small cell of this glass, which a learned potential quenched from the melt. r²SCAN in the DFT code relaxed the atoms without spin, in a cell whose volume the potential had set, and HSE06 was run on the result. A gap lies between a cell's highest filled and lowest empty levels at Γ, so tail and defect states count. The formation energy is from the elements' crystals and O₂ and N₂ molecules, with no correction. The quench is many orders of magnitude faster than any real melt's, and the glass has no hydrogen or pores, so a deposited film may be denser or lighter. This composition may crystallise or unmix when it is really melted.", "check_against_measurements": "None of these values has been checked against measurements.", "atoms_in_the_cell": {"La": 10, "O": 49, "Si": 17}, "shows_crystalline_order": false, "formation_energy_ev_per_atom": -3.241, "r2scan_gap_ev": 4.723, "hse06_gap_ev": 6.07, "relaxation": {"converged": true, "steps": 9, "energy_change_ev": -0.188, "largest_force_left_ev_per_angstrom": 0.036}, "structure_from_the_learned_potential": {"cubic_cell_side_angstrom": 10.424, "positions_angstrom": {"La": [[8.511, 2.699, 0.28], [8.794, 5.59, 3.955], [1.695, 6.744, 8.129], [1.504, 9.76, 0.299], [4.805, 1.371, 0.508], [4.615, 3.272, 4.863], [4.319, 7.248, 3.732], [0.938, 2.544, 2.822], [8.782, 6.507, 10.254], [0.601, 8.845, 4.385]], "O": [[6.234, 0.582, 6.939], [5.023, 5.587, 1.213], [8.374, 4.922, 6.146], [5.414, 6.803, 5.654], [2.921, 5.016, 4.386], [0.564, 2.227, 6.99], [8.363, 4.429, 8.95], [3.606, 1.656, 3.34], [7.697, 5.239, 1.509], [0.726, 7.187, 10.343], [6.668, 3.232, 7.183], [2.155, 8.097, 6.243], [3.158, 3.807, 0.534], [6.612, 5.956, 7.868], [8.807, 7.973, 3.588], [8.733, 1.515, 7.151], [3.249, 9.332, 4.057], [5.98, 4.641, 3.453], [3.637, 10.072, 1.567], [0.372, 4.035, 4.313], [9.649, 9.689, 6.826], [8.103, 8.77, 1.148], [2.557, 6.091, 1.645], [10.236, 5.826, 1.865], [1.438, 0.32, 2.795], [6.23, 3.184, 1.125], [7.786, 10.39, 3.24], [4.802, 0.174, 9.139], [7.699, 7.991, 6.578], [8.219, 9.007, 9.058], [1.399, 4.788, 6.555], [7.205, 0.698, 0.103], [9.758, 7.253, 8.053], [5.51, 8.459, 7.77], [1.296, 0.127, 6.103], [1.931, 9.272, 8.478], [3.384, 6.098, 9.535], [3.179, 2.892, 6.547], [7.26, 1.929, 4.949], [0.573, 6.506, 4.705], [3.812, 10.186, 6.742], [1.201, 8.174, 2.218], [9.73, 0.277, 0.129], [2.354, 1.517, 10.25], [6.223, 8.177, 2.942], [1.762, 3.72, 8.737], [0.497, 3.213, 0.59], [8.891, 2.343, 2.742], [9.742, 0.966, 4.798]], "Si": [[1.76, 3.27, 7.161], [1.048, 6.761, 1.481], [8.299, 9.952, 10.417], [7.676, 8.808, 2.788], [8.857, 8.51, 7.6], [6.22, 4.64, 1.843], [3.077, 0.118, 3.028], [2.334, 9.571, 6.925], [7.581, 4.639, 7.505], [10.171, 0.871, 6.45], [1.395, 5.148, 4.93], [5.122, 10.047, 7.69], [1.887, 3.041, 10.19], [8.39, 1.319, 3.895], [7.252, 1.786, 6.623], [3.559, 5.42, 0.524], [6.251, 7.274, 6.928]]}}, "structure_relaxed_by_dft": {"cubic_cell_side_angstrom": 10.424, "positions_angstrom": {"La": [[8.518, 2.699, 0.366], [8.715, 5.594, 3.945], [1.681, 6.754, 8.118], [1.478, 9.772, 0.258], [4.801, 1.336, 0.497], [4.597, 3.095, 4.874], [4.416, 7.232, 3.683], [1.138, 2.652, 2.861], [8.731, 6.534, 10.265], [0.646, 8.831, 4.375]], "O": [[6.232, 0.642, 6.851], [4.942, 5.567, 1.298], [8.355, 5.007, 6.157], [5.5, 6.833, 5.611], [2.7, 4.492, 4.197], [0.558, 2.248, 6.994], [8.363, 4.462, 8.97], [3.691, 1.561, 3.307], [7.609, 5.253, 1.561], [0.714, 7.193, 10.318], [6.719, 3.26, 7.211], [2.169, 8.108, 6.221], [3.095, 3.809, 0.59], [6.631, 6.021, 7.884], [8.829, 8.004, 3.636], [8.742, 1.483, 7.179], [3.247, 9.251, 3.988], [5.916, 4.634, 3.509], [3.61, 10.025, 1.507], [0.13, 4.0, 4.347], [9.741, 9.693, 6.948], [8.164, 8.82, 1.187], [2.466, 6.1, 1.674], [10.136, 5.885, 1.821], [1.456, 0.361, 2.812], [6.188, 3.154, 1.204], [7.782, 0.004, 3.268], [4.851, 0.236, 9.064], [7.727, 8.067, 6.59], [8.207, 9.006, 9.096], [1.43, 4.77, 6.513], [7.202, 0.721, 0.139], [9.727, 7.235, 8.072], [5.505, 8.507, 7.707], [1.332, 0.151, 6.107], [1.998, 9.25, 8.463], [3.356, 6.091, 9.574], [3.2, 2.846, 6.613], [7.344, 2.014, 4.951], [0.731, 6.459, 4.568], [3.821, 10.212, 6.681], [1.114, 8.232, 2.169], [9.719, 0.33, 0.08], [2.371, 1.52, 10.222], [6.26, 8.219, 2.924], [1.75, 3.745, 8.748], [0.496, 3.189, 0.614], [8.971, 2.318, 2.746], [9.752, 0.907, 4.839]], "Si": [[1.775, 3.274, 7.178], [0.983, 6.797, 1.468], [8.304, 9.983, 0.004], [7.723, 8.848, 2.822], [8.877, 8.53, 7.638], [6.156, 4.612, 1.902], [3.078, 0.058, 2.977], [2.356, 9.575, 6.911], [7.601, 4.696, 7.525], [10.195, 0.862, 6.481], [1.302, 5.001, 4.878], [5.135, 10.1, 7.619], [1.868, 3.032, 10.192], [8.451, 1.333, 3.916], [7.299, 1.833, 6.616], [3.487, 5.426, 0.569], [6.293, 7.325, 6.907]]}}, "run_times": ["a learned potential's quench at 7 K/ps in LAMMPS, 4 melts to a run, 4 runs (397 atoms): 3,034 to 3,606 s each on 4 vCPUs (AMD EPYC).", "a learned potential's quench of 6 small cells in LAMMPS (79 atoms): 120 s on 4 vCPUs (AMD EPYC).", "r²SCAN relaxation, 6 runs (76 to 79 atoms): 37 to 114 s each on 16 vCPUs (Intel Xeon).", "r²SCAN single point, 6 runs (76 to 79 atoms): 9 to 19 s each on 16 vCPUs (Intel Xeon).", "HSE06 single point, 6 runs (76 to 79 atoms): 30 to 39 s each on 16 vCPUs (Intel Xeon)."]}